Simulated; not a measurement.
{"material": "I4/mcm Mo₅Si₃(100) on P4₂/mmc PtS(101)", "family": "metals on semiconductors and insulators", "design": {"substrate": "PtS", "film": "Mo5Si3", "fit": 1}, "method": "One abrupt interface between two stoichiometric slabs in vacuum, at 0 K, with the film strained to the substrate. Indices are on the axes of each space group's standard setting. Each crystal was relaxed beforehand in r²SCAN+rVV10 in VASP. The learned potential PET-MAD ranked its faces and endings, and with D3 chose the arrangement, and but for magnetic metals and some other magnets set the film's thinning and inner displacements and each slab's far face, which DFT holds as they are. r²SCAN+rVV10 in our DFT code (PAW, 480 eV, dipole correction) relaxed up to 6 Å on each side of the interface, and the same atoms of each slab alone, for up to three pairs of endings. The values are those of the pair with the highest work of separation less the cost of its two cuts, which is the potential's less what the bare slabs gain in DFT. Band edges are those of the unstrained bulk crystals in HSE06, plus any spin–orbit shift from r²SCAN in VASP, lined up by the atoms' potentials in each slab's middle, and followed to the interface along any field there.", "check_against_measurements": {"summary": "The barriers were compared with published measurements on 249 pairs, whatever face was measured and with a pair's two barriers related by its measured gap, and were 0.45 eV off for electrons and 0.53 for holes (root mean square), with the largest misses on wide gaps. Their differences between two substrates under one metal beat predicting none, though for electrons only narrowly without the gaps of over 5 eV, but those between two metals on one substrate didn't: they were 0.44 eV off against 0.38, though 70% of those measured at 0.2 eV or more had the right sign. The works were compared with those of 62 pairs, mostly from liquid drops on ceramics or glass and then raised by 28% (the median by which the solid metals' calculated surface energies exceed their liquids' measured surface tensions), and were 0.76 J/m² too high on average, most of all on nitrides, SiC and diamond, and their differences were worse than predicting none (1.04 against 0.54 J/m²). The dipole is unchecked. Where two metals' barriers were calculated to differ by 0.65 eV or more, the measured difference was typically a third of that, so a ranking of metals is the calculation's, and may not hold in real contacts. The 25 electron barriers that were calculated at 0.6 eV or less, with 1.5 eV or more for holes, were 0.5 eV too low on average. About a fifth of the library was added after this comparison: most of its magnets, ordered alloys and semimetals, every crystal of over 24 atoms, and those with Pr, Nd or a noble gas. Eleven electron barriers with those metals, seven of them Cr's, were then 0.77 eV off, or 0.43 without Cr on BN, which was 2.2 eV too low. Three more were stopped unfinished.", "properties": {"electron barrier": {"bar": "missed, with an error in a change of substrate of 0.63 eV, against a bar of 0.40 and 1.31 for predicting no change", "least_change_taken_as_resolved": "0.65 eV"}, "hole barrier": {"bar": "missed, with an error in a change of substrate of 0.80 eV, against a bar of 0.40 and 1.71 for predicting no change", "least_change_taken_as_resolved": "0.8 eV"}}, "failed": {"a barrier's change between two metals on one substrate": "an error of 0.44 eV, against a bar of 0.40 and 0.38 for predicting no change", "work of separation": "an error in a change of 1.04 J/m², against a bar of 0.45 and 0.54 for predicting no change"}}, "known_limit": "Against measurements of liquid metals on crystals with a gap, this method's works of separation did worse than predicting no change. They are those of ideal, clean faces, and can be many times the measured ones, above all on diamond, SiC and nitrides.", "warnings": ["Nothing tests how far the two crystals would react in time, or whether this interface could be grown. Other faces, endings or oxygen contents can give very different values."], "caution": "Some of these results are doubtful; see the notes after them.", "substrate": {"formula": "PtS", "space_group": "P4_2/mmc", "lattice_lengths_A": [3.476, 3.476, 6.121], "face": "(101)", "cells_in_the_ending": 1, "outer_planes_before_relaxing": "S, Pt₂ at 0.8 Å, S at 1.5 Å", "on_the_relaxed_bare_face": "each element's outermost atom lies at a depth of 0.0 Å for S and 0.8 Å for Pt", "hse06_gap_eV": 1.57, "r2scan_rvv10_gap_without_spin_orbit_coupling_eV": 0.8, "spin_orbit_coupling_included": true, "bare_ionisation_energy_eV": 6.04, "bare_electron_affinity_eV": 4.47}, "film": {"formula": "Mo5Si3", "space_group": "I4/mcm", "lattice_lengths_A": [9.634, 9.634, 4.892], "face": "(100)", "cells_in_the_ending": 1, "outer_planes_before_relaxing": "Mo₂, Mo₂Si₂ at 0.7 Å, Mo₂ at 1.5 Å, Si₂ at 2.4 Å", "on_the_relaxed_bare_face": "each element's outermost atom lies at a depth of 0.0 Å for Mo and 0.1 Å for Si", "note": "The lattice lengths are the unstrained crystal's, and the bare levels the strained film's.", "bare_work_function_eV": 4.34}, "fit": "2 cells of Mo₅Si₃(100) on 4 of PtS(101), with [001] along [1-2-1], in 97.9 Å² and 224 atoms; the film is strained by +2.9% and +0.9% in the plane and −1.1% along its normal", "values": {"electron_barrier_eV": 0.77, "hole_barrier_eV": 0.79, "work_of_separation_J_per_m2": 2.58, "shortest_distance_across_A": 2.32, "interface_dipole_eV": -0.91}, "standard_errors": {}, "definitions": {"electron_barrier_eV": "The substrate's conduction edge less the Fermi level.", "hole_barrier_eV": "The Fermi level less the substrate's valence edge.", "work_of_separation_J_per_m2": "The energy to part the interface into two relaxed slabs, with the film still strained.", "shortest_distance_across_A": "The shortest distance between an atom of the substrate and one of the film.", "interface_dipole_eV": "How far joining raises the film's levels against the substrate's, from where a common vacuum level puts them."}, "search": ["the learned potential PET-MAD, with D3's dispersion, relaxed 30 placings of 3 pairs of endings, and has a work of separation of 3.01 J/m² for this one", "PtS ends, before relaxing and in one cell of its face, in S, Pt₂ at 0.8 Å, S at 1.5 Å", "Mo₅Si₃ ends, before relaxing and in one cell of its face, in Mo₂, Mo₂Si₂ at 0.7 Å, Mo₂ at 1.5 Å, Si₂ at 2.4 Å"], "other_endings": ["in the same DFT with Mo₅Si₃ ending in Mo₂, Si₂ at 1.0 Å, Mo₂ at 1.9 Å, Mo₂Si₂ at 2.7 Å, which ranks 0.10 J/m² behind: electron barrier 0.82 eV, hole barrier 0.75 eV, dipole −1.11 eV and work of separation 2.25 J/m², with a bare work function of 4.17 eV for Mo₅Si₃ and Si–Pt nearest across (its joined cell's furthest atom, of Pt, moved 1.58 Å; less sure, for a rearranged joined cell)", "in the same DFT with Mo₅Si₃ ending in Si₂, Mo₂ at 0.5 Å, Mo₂ at 1.0 Å, Si₂ at 1.6 Å, which ranks 0.22 J/m² behind: electron barrier 0.79 eV, hole barrier 0.78 eV, dipole −0.66 eV and work of separation 2.39 J/m², with a bare work function of 4.60 eV for Mo₅Si₃ and Si–Pt nearest across (its joined cell's furthest atom, of Pt, moved 0.94 Å)"], "bonding": "shortest distance across 2.32 Å (Mo–S, the film's atom first); contacts within 1.17 times their covalent radii and 0.7 Å of both atoms' shortest: Mo–S 6.1 per nm² at 2.32–2.65 Å, Mo–Pt 14.3 per nm² at 2.46–3.21 Å, Si–Pt 1.0 per nm² at 2.58 Å", "structure": {"cell_A": [[6.953, 7.04, 0.0], [-6.953, 7.04, 0.0], [0.0, 0.0, 50.4]], "symbols": "S Pt Pt S S Pt Pt S S Pt Pt S S Pt Pt S S Pt Pt S S Pt Pt S S Pt Pt S S Pt Pt S S Pt Pt S S Pt Pt S S Pt Pt S S Pt Pt S S Pt Pt S S Pt Pt S S Pt Pt S S Pt Pt S S Pt Pt S S Pt Pt S S Pt Pt S S Pt Pt S S Pt Pt S S Pt Pt S S Pt Pt S S Pt Pt S S Pt Pt S S Pt Pt S S Pt Pt S S Pt Pt S S Pt Pt S S Pt Pt S S Pt Pt S S Pt Pt S Si Si Mo Mo Mo Mo Si Si Mo Mo Mo Mo Si Si Mo Mo Si Si Mo Mo Mo Mo Si Si Mo Mo Mo Mo Si Si Mo Mo Si Si Mo Mo Mo Mo Si Si Mo Mo Mo Mo Si Si Mo Mo Si Si Mo Mo Mo Mo Si Si Mo Mo Mo Mo Si Si Mo Mo Si Si Mo Mo Mo Mo Si Si Mo Mo Mo Mo Si Si Mo Mo Si Si Mo Mo Mo Mo Si Si Mo Mo Mo Mo Si Si Mo Mo", "substrate_atoms": 128, "positions_from_the_learned_potential_A": [[-3.48, 10.49, 6.57], [-1.74, 9.18, 7.36], [3.48, 5.55, 7.38], [-3.48, 7.8, 8.02], [3.48, 5.12, 9.58], [-1.74, 10.82, 10.29], [-3.48, 7.31, 10.3], [-3.47, 9.49, 11.05], [3.48, 6.83, 12.56], [5.21, 5.5, 13.32], [-3.48, 9.01, 13.32], [3.48, 4.16, 14.07], [-3.48, 8.54, 15.58], [-1.74, 7.21, 16.34], [3.48, 3.69, 16.34], [3.48, 5.88, 17.09], [-3.48, 10.26, 18.61], [-1.74, 8.93, 19.36], [3.48, 5.41, 19.36], [-3.48, 7.6, 20.12], [3.48, 4.94, 21.63], [-1.74, 10.65, 22.38], [-3.48, 7.13, 22.38], [-3.48, 9.31, 23.14], [3.47, 6.66, 24.65], [5.21, 5.31, 25.37], [-3.42, 8.83, 25.38], [3.47, 3.96, 26.14], [-3.44, 8.26, 27.62], [-1.72, 7.05, 28.55], [-3.49, 10.33, 28.52], [3.48, 5.52, 28.8], [-0.0, 3.45, 6.57], [1.74, 2.14, 7.36], [0.0, 5.55, 7.38], [0.0, 0.76, 8.02], [0.0, 5.12, 9.58], [1.74, 3.78, 10.29], [0.0, 0.27, 10.3], [0.0, 2.45, 11.05], [-0.0, 6.83, 12.56], [1.74, 5.5, 13.32], [-0.0, 1.98, 13.32], [0.0, 4.16, 14.07], [-0.0, 1.5, 15.58], [-5.21, 7.21, 16.34], [-0.0, 3.69, 16.34], [0.0, 5.88, 17.09], [0.0, 3.22, 18.61], [1.74, 1.89, 19.36], [0.0, 5.41, 19.36], [0.0, 0.56, 20.12], [-0.0, 4.94, 21.63], [1.74, 3.61, 22.38], [0.0, 0.09, 22.38], [-0.0, 2.28, 23.14], [0.0, 6.67, 24.66], [1.74, 5.32, 25.39], [-0.0, 1.77, 25.35], [-0.01, 3.97, 26.0], [-0.0, 1.22, 27.57], [-5.19, 6.85, 28.12], [-0.15, 3.39, 28.26], [0.03, 5.55, 29.12], [-0.0, 10.49, 6.57], [1.74, 9.18, 7.36], [0.0, 12.59, 7.38], [0.0, 7.8, 8.02], [0.0, 12.16, 9.58], [1.74, 10.82, 10.29], [0.0, 7.31, 10.3], [0.0, 9.49, 11.05], [-0.0, 13.87, 12.56], [-5.21, 5.5, 13.32], [0.0, 9.01, 13.32], [-0.0, 11.2, 14.07], [-0.0, 8.54, 15.58], [1.74, 7.21, 16.34], [-0.0, 10.73, 16.34], [-0.0, 12.92, 17.09], [-0.0, 10.26, 18.61], [1.74, 8.93, 19.36], [-0.0, 12.45, 19.36], [-0.0, 7.6, 20.12], [-0.0, 11.98, 21.63], [1.74, 10.65, 22.38], [0.0, 7.13, 22.38], [-0.0, 9.31, 23.14], [0.0, 13.66, 24.62], [-5.2, 5.32, 25.38], [0.0, 8.88, 25.44], [0.0, 11.05, 26.09], [0.04, 8.45, 27.8], [1.74, 6.95, 28.36], [0.63, 10.15, 29.41], [0.08, 12.38, 28.66], [3.48, 10.49, 6.57], [-1.74, 2.14, 7.36], [-3.47, 5.55, 7.38], [3.48, 7.8, 8.02], [-3.47, 5.12, 9.58], [-1.74, 3.78, 10.29], [3.48, 7.31, 10.3], [3.48, 9.49, 11.05], [-3.48, 6.83, 12.56], [-1.74, 5.5, 13.32], [3.48, 9.01, 13.32], [-3.48, 4.16, 14.07], [3.48, 8.54, 15.58], [5.21, 7.21, 16.34], [-3.48, 3.69, 16.34], [-3.48, 5.88, 17.09], [3.48, 10.26, 18.61], [-1.74, 1.89, 19.36], [-3.48, 5.41, 19.36], [3.48, 7.6, 20.12], [-3.48, 4.94, 21.63], [-1.74, 3.61, 22.38], [3.48, 7.13, 22.38], [3.48, 9.31, 23.14], [-3.47, 6.65, 24.64], [-1.74, 5.32, 25.36], [3.47, 8.85, 25.42], [-3.47, 3.99, 26.19], [3.5, 8.33, 27.68], [5.23, 6.83, 28.15], [3.54, 10.45, 28.59], [-3.44, 5.59, 29.21], [-0.56, 11.39, 43.82], [-1.15, 1.29, 43.83], [1.13, 9.55, 43.14], [-2.88, 3.09, 43.14], [-2.95, 10.23, 42.75], [4.71, 5.97, 42.76], [-1.19, 8.37, 42.41], [2.92, 7.8, 42.41], [1.9, 5.29, 41.4], [-0.16, 10.9, 41.39], [0.87, 8.09, 40.72], [2.6, 9.85, 40.71], [4.35, 4.58, 40.67], [6.09, 6.34, 40.67], [-5.36, 5.6, 40.0], [3.63, 7.07, 40.0], [-2.31, 2.52, 39.09], [0.57, 10.14, 39.09], [-0.53, 0.72, 38.56], [-1.2, 11.95, 38.57], [2.27, 8.43, 38.09], [-0.53, 7.76, 38.1], [4.05, 6.65, 37.54], [-2.31, 9.53, 37.54], [0.18, 10.55, 36.67], [1.56, 5.64, 36.67], [6.08, 6.33, 35.94], [4.35, 4.57, 35.95], [2.61, 9.85, 35.95], [0.87, 8.09, 35.94], [3.3, 7.41, 35.24], [-5.03, 5.27, 35.23], [-0.59, 11.31, 34.36], [-1.14, 1.36, 34.33], [1.17, 9.52, 33.82], [-2.93, 3.15, 33.83], [-2.97, 10.17, 33.29], [4.68, 6.0, 33.36], [-1.14, 8.39, 32.8], [2.88, 7.81, 32.84], [1.93, 5.26, 31.96], [-0.2, 10.87, 31.91], [0.9, 8.04, 31.19], [2.68, 9.79, 31.21], [4.37, 4.55, 31.23], [6.03, 6.4, 31.19], [-5.53, 5.64, 30.64], [3.63, 6.94, 30.64], [-4.04, 7.87, 43.82], [2.32, 4.81, 43.83], [-2.35, 6.03, 43.14], [0.59, 6.61, 43.14], [-6.43, 6.71, 42.75], [1.23, 2.45, 42.76], [-4.66, 4.86, 42.41], [-0.56, 4.28, 42.41], [-1.58, 1.77, 41.4], [-3.64, 7.38, 41.39], [-2.61, 4.57, 40.72], [-0.87, 6.33, 40.71], [0.87, 1.06, 40.67], [2.61, 2.82, 40.67], [-1.89, 9.12, 40.0], [0.15, 3.55, 40.0], [1.17, 6.04, 39.09], [-2.91, 6.62, 39.09], [2.94, 4.24, 38.56], [-4.68, 8.43, 38.57], [-1.2, 4.91, 38.09], [-4.01, 4.24, 38.1], [0.57, 3.13, 37.54], [-5.79, 6.01, 37.54], [-3.3, 7.03, 36.67], [-1.92, 2.12, 36.67], [2.61, 2.81, 35.94], [0.87, 1.05, 35.95], [-0.87, 6.33, 35.95], [-2.61, 4.58, 35.94], [-0.17, 3.88, 35.25], [-1.56, 8.79, 35.23], [-4.05, 7.8, 34.33], [2.32, 4.85, 34.36], [-2.28, 6.03, 33.82], [0.54, 6.66, 33.82], [-6.42, 6.67, 33.32], [1.22, 2.47, 33.31], [-4.65, 4.82, 32.82], [-0.62, 4.3, 32.87], [-1.54, 1.8, 31.89], [-3.59, 7.44, 31.9], [-2.65, 4.58, 31.23], [-0.83, 6.32, 31.21], [0.91, 1.05, 31.12], [2.64, 2.8, 30.94], [-1.87, 9.19, 30.55], [0.2, 3.48, 30.73]], "relaxed_positions_A": [[-3.48, 10.49, 6.57], [-1.74, 9.18, 7.36], [3.48, 5.55, 7.38], [-3.48, 7.8, 8.02], [3.48, 5.12, 9.58], [-1.74, 10.82, 10.29], [-3.48, 7.31, 10.3], [-3.47, 9.49, 11.05], [3.48, 6.83, 12.56], [5.21, 5.5, 13.32], [-3.48, 9.01, 13.32], [3.48, 4.16, 14.07], [-3.48, 8.54, 15.58], [-1.74, 7.21, 16.34], [3.48, 3.69, 16.34], [3.48, 5.88, 17.09], [-3.48, 10.26, 18.61], [-1.74, 8.93, 19.36], [3.48, 5.41, 19.36], [-3.48, 7.6, 20.12], [3.48, 4.94, 21.63], [-1.74, 10.65, 22.38], [-3.48, 7.13, 22.38], [-3.48, 9.31, 23.14], [3.48, 6.67, 24.65], [5.23, 5.3, 25.34], [-3.41, 8.82, 25.4], [3.48, 3.96, 26.14], [-3.41, 8.25, 27.65], [-1.68, 6.97, 28.45], [-3.54, 10.33, 28.56], [3.55, 5.52, 28.84], [-0.0, 3.45, 6.57], [1.74, 2.14, 7.36], [0.0, 5.55, 7.38], [0.0, 0.76, 8.02], [0.0, 5.12, 9.58], [1.74, 3.78, 10.29], [0.0, 0.27, 10.3], [0.0, 2.45, 11.05], [0.0, 6.83, 12.56], [1.74, 5.5, 13.32], [0.0, 1.98, 13.32], [0.0, 4.16, 14.07], [0.0, 1.5, 15.58], [-5.21, 7.21, 16.34], [0.0, 3.69, 16.34], [0.0, 5.88, 17.09], [0.0, 3.22, 18.61], [1.74, 1.89, 19.36], [0.0, 5.41, 19.36], [0.0, 0.56, 20.12], [0.0, 4.94, 21.63], [1.74, 3.61, 22.38], [0.0, 0.09, 22.38], [0.0, 2.28, 23.14], [0.01, 6.67, 24.66], [1.75, 5.3, 25.33], [0.02, 1.75, 25.35], [0.02, 3.96, 26.02], [0.1, 1.19, 27.56], [-5.13, 6.77, 28.1], [0.22, 3.34, 28.32], [0.11, 5.55, 29.1], [-0.0, 10.49, 6.57], [1.74, 9.18, 7.36], [0.0, 12.59, 7.38], [0.0, 7.8, 8.02], [0.0, 12.16, 9.58], [1.74, 10.82, 10.29], [0.0, 7.31, 10.3], [0.0, 9.49, 11.05], [0.0, 13.87, 12.56], [-5.21, 5.5, 13.32], [0.0, 9.01, 13.32], [0.0, 11.2, 14.07], [0.0, 8.54, 15.58], [1.74, 7.21, 16.34], [0.0, 10.73, 16.34], [0.0, 12.92, 17.09], [0.0, 10.26, 18.61], [1.74, 8.93, 19.36], [0.0, 12.45, 19.36], [0.0, 7.6, 20.12], [0.0, 11.98, 21.63], [1.74, 10.65, 22.38], [0.0, 7.13, 22.38], [0.0, 9.31, 23.14], [0.02, 13.65, 24.61], [-5.19, 5.3, 25.36], [0.02, 8.88, 25.46], [0.01, 11.05, 26.11], [0.08, 8.42, 27.78], [1.8, 6.94, 28.35], [0.66, 10.11, 29.48], [0.12, 12.37, 28.69], [3.48, 10.49, 6.57], [-1.74, 2.14, 7.36], [-3.47, 5.55, 7.38], [3.48, 7.8, 8.02], [-3.47, 5.12, 9.58], [-1.74, 3.78, 10.29], [3.48, 7.31, 10.3], [3.48, 9.49, 11.05], [-3.48, 6.83, 12.56], [-1.74, 5.5, 13.32], [3.48, 9.01, 13.32], [-3.48, 4.16, 14.07], [3.48, 8.54, 15.58], [5.21, 7.21, 16.34], [-3.48, 3.69, 16.34], [-3.48, 5.88, 17.09], [3.48, 10.26, 18.61], [-1.74, 1.89, 19.36], [-3.48, 5.41, 19.36], [3.48, 7.6, 20.12], [-3.48, 4.94, 21.63], [-1.74, 3.61, 22.38], [3.48, 7.13, 22.38], [3.48, 9.31, 23.14], [-3.45, 6.64, 24.64], [-1.72, 5.3, 25.35], [3.48, 8.85, 25.43], [-3.45, 3.99, 26.2], [3.55, 8.34, 27.68], [5.29, 6.83, 28.13], [3.6, 10.44, 28.66], [-3.37, 5.58, 29.24], [-0.6, 11.36, 43.87], [-1.19, 1.26, 43.88], [1.09, 9.53, 43.19], [-2.92, 3.06, 43.19], [-2.99, 10.21, 42.8], [4.67, 5.94, 42.81], [-1.23, 8.35, 42.46], [2.88, 7.77, 42.46], [1.86, 5.27, 41.45], [-0.2, 10.87, 41.44], [0.83, 8.06, 40.77], [2.56, 9.83, 40.76], [4.31, 4.55, 40.72], [6.05, 6.31, 40.72], [-5.4, 5.58, 40.05], [3.59, 7.04, 40.05], [-2.35, 2.49, 39.14], [0.53, 10.12, 39.14], [-0.57, 0.69, 38.61], [-1.24, 11.92, 38.62], [2.23, 8.4, 38.14], [-0.57, 7.73, 38.15], [4.01, 6.63, 37.59], [-2.35, 9.5, 37.59], [0.14, 10.52, 36.72], [1.52, 5.61, 36.72], [6.04, 6.31, 35.99], [4.31, 4.55, 36.0], [2.57, 9.83, 36.0], [0.83, 8.07, 35.99], [3.25, 7.38, 35.31], [-5.06, 5.25, 35.28], [-0.61, 11.29, 34.42], [-1.19, 1.33, 34.41], [1.12, 9.5, 33.87], [-2.97, 3.12, 33.9], [-3.0, 10.13, 33.34], [4.69, 5.95, 33.41], [-1.18, 8.33, 32.83], [2.85, 7.76, 32.91], [1.87, 5.23, 32.01], [-0.2, 10.83, 31.95], [0.9, 8.0, 31.25], [2.66, 9.73, 31.27], [4.34, 4.56, 31.29], [6.02, 6.38, 31.24], [-5.55, 5.62, 30.7], [3.6, 6.94, 30.68], [-4.08, 7.84, 43.87], [2.28, 4.78, 43.88], [-2.39, 6.01, 43.19], [0.55, 6.58, 43.19], [-6.47, 6.69, 42.8], [1.19, 2.42, 42.81], [-4.7, 4.83, 42.46], [-0.6, 4.25, 42.46], [-1.62, 1.75, 41.45], [-3.68, 7.35, 41.44], [-2.65, 4.55, 40.77], [-0.91, 6.31, 40.76], [0.83, 1.03, 40.72], [2.57, 2.79, 40.72], [-1.93, 9.1, 40.05], [0.11, 3.52, 40.05], [1.12, 6.01, 39.14], [-2.95, 6.6, 39.14], [2.9, 4.21, 38.61], [-4.72, 8.4, 38.62], [-1.24, 4.88, 38.14], [-4.05, 4.21, 38.15], [0.53, 3.11, 37.59], [-5.83, 5.98, 37.59], [-3.34, 7.0, 36.72], [-1.96, 2.09, 36.72], [2.57, 2.79, 35.99], [0.83, 1.03, 36.0], [-0.91, 6.31, 36.0], [-2.65, 4.55, 35.99], [-0.21, 3.86, 35.32], [-1.6, 8.76, 35.27], [-4.09, 7.78, 34.38], [2.29, 4.83, 34.4], [-2.33, 6.0, 33.87], [0.5, 6.63, 33.88], [-6.44, 6.66, 33.37], [1.18, 2.46, 33.38], [-4.67, 4.78, 32.86], [-0.65, 4.31, 32.95], [-1.59, 1.77, 31.98], [-3.66, 7.39, 31.95], [-2.66, 4.48, 31.27], [-0.84, 6.28, 31.24], [0.84, 1.06, 31.17], [2.58, 2.81, 30.95], [-1.89, 9.18, 30.62], [0.09, 3.49, 30.77]], "largest_force_eV_per_A": 0.061}, "notes_on_the_results": {"warnings": ["The joined cell has rearranged, moving an atom of Pt in PtS by 1.3 Å, and another search could end elsewhere."]}, "run_times": ["structure search with the learned potential PET-MAD and D3 (224 atoms): 432 s on 16 vCPUs (AMD EPYC).", "r²SCAN+rVV10 potentials and edges of a bulk crystal in our DFT code (4 atoms): 8 s on 16 vCPUs (Intel Xeon).", "HSE06 band edges of a bulk crystal in our DFT code (4 atoms): 8 s on 16 vCPUs (Intel Xeon).", "r²SCAN+rVV10 relaxation of a slab in our DFT code, 7 runs (96 to 224 atoms): 105 to 3,741 s each on 16 vCPUs (AMD EPYC, Intel Xeon).", "r²SCAN+rVV10 single point of a slab in our DFT code, 3 runs (224 atoms): 395 to 647 s each on 60 vCPUs (AMD EPYC, Intel Xeon).", "r²SCAN+rVV10 single point of a slab in our DFT code, 4 runs (96 to 128 atoms): 76 to 261 s each on 16 vCPUs (AMD EPYC, Intel Xeon)."]}